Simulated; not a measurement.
{"series": "Reactions with CH3SH in the gas: protolysis, by its H–CH3S, at a precursor's C2H5", "what_changes": "the precursor, which may be a fragment of one or the product of its earlier exchanges, and may never have been made", "about": "These values are gathered from the members' own records, and the series may have further members that aren't given here. A pair of members is compared in the methods that have both. The methods disagree on it if two put it in opposite orders, each by more than any stated margin, and it's otherwise too close to tell if one is within that margin. Signs are counted likewise. A percentage is null where the mean size is within the margin. Agreement between methods doesn't show that they're right.", "quantities": [{"quantity": "the reaction's enthalpy at 298 K, in kJ/mol", "methods_and_checks": ["Single points in def2-TZVPD in PySCF, on ωB97X-D3(BJ) structures (or in a few cases ωB97X-V's) that the learned potential OrbMol-v2 proposed, with harmonic thermal terms. Each is one reaction of free molecules in the gas, which was listed by rule, and the pair may react faster in another way. Against measurements on small molecules, ωB97M-V missed three of our five marks. Its reaction enthalpies are off by 7 kJ/mol on average (8%) in 27 cases with no transition metal, which passed, and by 20 (24%) in 14 with one, which missed. Its 16 rates of abstraction are off threefold on average, which passed. Its 12 other rates are off twentyfold, and their changes between like cases by 106%, which missed. The worst are its only two of transition metals: Ti(NMe2)4 with NH3 is ten million times too slow, for no known reason, and Fe(CO)4 with H2, which changes spin, 20,000 times too fast. Its 20 activation energies are off by 7 kJ/mol (42%), which missed. In that order CCSD(T), which lacks that Ti case, is off by 6%, 16%, elevenfold, eightfold and 21%. Four more cases have no calculated rate. Nearly all the rates are of silanes and germanes, and none is of Mo, W, Ru, Rh or Ir, nor of an exchange between centres, a silylation, an addition to an oxo or a transfer of O."], "members": [{"member": "Al(C2H5)3 + CH3SH → Al(C2H5)2(CH3S) + C2H6", "ωB97M-V": -120.5, "PW6B95-D3(BJ)": -126.6, "PBE0-D3(BJ)": -124.7, "r²SCAN-D4": -127.2}, {"member": "Ga(C2H5)3 + CH3SH → Ga(C2H5)2(CH3S) + C2H6", "ωB97M-V": -114.3, "PW6B95-D3(BJ)": -121.5, "PBE0-D3(BJ)": -119.2, "r²SCAN-D4": -122.5}, {"member": "Ru(C2H5)Cp(CO)2 + CH3SH → Ru(CH3S)Cp(CO)2 + C2H6 (Cp is cyclopentadienyl, C5H5)", "ωB97M-V": -81.6, "PW6B95-D3(BJ)": -85.6, "PBE0-D3(BJ)": -82.9, "r²SCAN-D4": -79.7}], "agreement": {"margin": 4.0, "all methods": {"on_each_member's_sign": {"agree": 3, "disagree": 0}, "on_each_pair's_order": {"agree": 3, "disagree": 0}}, "PW6B95-D3(BJ) against ωB97M-V": {"on_each_member's_sign": {"agree": 3, "disagree": 0}, "on_each_pair's_order": {"agree": 3, "disagree": 0}, "mean_difference": -5.77, "mean_absolute_difference_as_percent_of_the_mean_size": 5.5, "mean_absolute_difference_in_changes_between_members_as_percent_of_their_mean_size": 8.2}, "PBE0-D3(BJ) against ωB97M-V": {"on_each_member's_sign": {"agree": 3, "disagree": 0}, "on_each_pair's_order": {"agree": 3, "disagree": 0}, "mean_difference": -3.47, "mean_absolute_difference_as_percent_of_the_mean_size": 3.3, "mean_absolute_difference_in_changes_between_members_as_percent_of_their_mean_size": 9.3}, "r²SCAN-D4 against ωB97M-V": {"on_each_member's_sign": {"agree": 3, "disagree": 0}, "on_each_pair's_order": {"agree": 3, "disagree": 0}, "mean_difference": -4.33, "mean_absolute_difference_as_percent_of_the_mean_size": 5.3, "mean_absolute_difference_in_changes_between_members_as_percent_of_their_mean_size": 26.0}}}, {"quantity": "the enthalpy of the fastest path's highest saddle over the free reactants at 298 K, in kJ/mol", "methods_and_checks": ["Single points in def2-TZVPD in PySCF, on ωB97X-D3(BJ) structures (or in a few cases ωB97X-V's) that the learned potential OrbMol-v2 proposed, with harmonic thermal terms. Each is one reaction of free molecules in the gas, which was listed by rule, and the pair may react faster in another way. Against measurements on small molecules, ωB97M-V missed three of our five marks. Its reaction enthalpies are off by 7 kJ/mol on average (8%) in 27 cases with no transition metal, which passed, and by 20 (24%) in 14 with one, which missed. Its 16 rates of abstraction are off threefold on average, which passed. Its 12 other rates are off twentyfold, and their changes between like cases by 106%, which missed. The worst are its only two of transition metals: Ti(NMe2)4 with NH3 is ten million times too slow, for no known reason, and Fe(CO)4 with H2, which changes spin, 20,000 times too fast. Its 20 activation energies are off by 7 kJ/mol (42%), which missed. In that order CCSD(T), which lacks that Ti case, is off by 6%, 16%, elevenfold, eightfold and 21%. Four more cases have no calculated rate. Nearly all the rates are of silanes and germanes, and none is of Mo, W, Ru, Rh or Ir, nor of an exchange between centres, a silylation, an addition to an oxo or a transfer of O."], "members": [{"member": "Al(C2H5)3 + CH3SH → Al(C2H5)2(CH3S) + C2H6", "ωB97M-V": 9.2, "PW6B95-D3(BJ)": -0.4, "PBE0-D3(BJ)": -13.4, "r²SCAN-D4": -18.7}, {"member": "Ga(C2H5)3 + CH3SH → Ga(C2H5)2(CH3S) + C2H6", "ωB97M-V": 37.7, "PW6B95-D3(BJ)": 29.3, "PBE0-D3(BJ)": 17.1, "r²SCAN-D4": 10.3}, {"member": "Ru(C2H5)Cp(CO)2 + CH3SH → Ru(CH3S)Cp(CO)2 + C2H6 (Cp is cyclopentadienyl, C5H5)", "ωB97M-V": 183.7, "PW6B95-D3(BJ)": 180.4, "PBE0-D3(BJ)": 175.6, "r²SCAN-D4": 176.7}], "agreement": {"margin": 4.0, "all methods": {"on_each_member's_sign": {"agree": 2, "disagree": 1}, "on_each_pair's_order": {"agree": 3, "disagree": 0}}, "PW6B95-D3(BJ) against ωB97M-V": {"on_each_member's_sign": {"agree": 2, "disagree": 0, "too_close_to_tell": 1}, "on_each_pair's_order": {"agree": 3, "disagree": 0}, "mean_difference": -7.1, "mean_absolute_difference_as_percent_of_the_mean_size": 9.2, "mean_absolute_difference_in_changes_between_members_as_percent_of_their_mean_size": 3.6}, "PBE0-D3(BJ) against ωB97M-V": {"on_each_member's_sign": {"agree": 2, "disagree": 1}, "on_each_pair's_order": {"agree": 3, "disagree": 0}, "mean_difference": -17.1, "mean_absolute_difference_as_percent_of_the_mean_size": 22.2, "mean_absolute_difference_in_changes_between_members_as_percent_of_their_mean_size": 8.3}, "r²SCAN-D4 against ωB97M-V": {"on_each_member's_sign": {"agree": 2, "disagree": 1}, "on_each_pair's_order": {"agree": 3, "disagree": 0}, "mean_difference": -20.8, "mean_absolute_difference_as_percent_of_the_mean_size": 27.0, "mean_absolute_difference_in_changes_between_members_as_percent_of_their_mean_size": 12.0}}}]}